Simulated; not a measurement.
{"formula": "Y3Ga8", "space_group": "C2/m", "property": "Bader charges", "method": {"name": "r²SCAN, with Bader's analysis of the density", "program": "our DFT code", "known_error": "In our tests on over 100 crystals, our DFT code's and VASP's mean charges of an element differed by 0.01 e in the median, and by about 0.3 e at most, in perchlorates, where our DFT code's match a calculation with all the electrons."}, "notes": ["Sites are numbered by element in the order of the structure's list, and are given only where an element's atoms differ by 0.05 e or more.", "A Bader charge is not an oxidation state: in a salt it's usually smaller, and in an alloy it also counts how the atoms share the space.", "Our own script averages the atoms' charges, and gives any maximum of the density on a bond between two like atoms of a non-metal or metalloid to those atoms.", "Electrons between the atoms, as in an electride, count as an atom's unless the density has a maximum there."], "structure": {"cell": {"a": 15.445, "b": 4.123, "c": 7.135, "beta": 105.63}, "sites": [["Y", "2a", 0, 0, 0], ["Y", "4i", 0.1399, 0, 0.5867], ["Ga", "4i", 0.2105, 0, 0.1589], ["Ga", "4i", 0.3473, 0, 0.7121], ["Ga", "4i", 0.36, 0, 0.0817], ["Ga", "4i", 0.4975, 0, 0.6685]], "relaxed_in": "r²SCAN", "starting_structure": "a guess, made by putting other elements into another crystal's structure, and relaxing or resizing it with learned potentials"}, "values": {"mean_charges_e": {"Y": 1.62, "Ga": -0.61}, "charges_of_unlike_sites_e": {"Ga1": -0.33, "Ga2": -0.71, "Ga3": -0.53, "Ga4": -0.86}, "mean_basin_volumes_Å3": {"Y": 16.8, "Ga": 21.0}}, "ground_state": {"method": "r²SCAN", "program": "our DFT code", "energy_above_hull_meV_per_atom": 0, "magnetic_order": "none"}, "run_times": {"this_property": ["Our DFT code, r²SCAN single point with Bader charges (11 atoms, 432 k-points): 18 s on 16 vCPUs (AMD EPYC)."]}}